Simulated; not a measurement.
{"title": "Ordered monolayers of R–SH (R = undec-10-enyl) on bare NiAl(110)", "method": "Plane-wave PAW DFT in VASP 6.6.1, at 0 K with no vibrations. rev-vdW-DF2 relaxed the structures, and r²SCAN+rVV10, optB88-vdW and BEEF-vdW are single points on those. The three vdW-DFs use VASP's recommended PAW datasets at 500 eV, and r²SCAN+rVV10 harder ones at 600 eV. The single points have real-space projectors, a dipole correction and on a metal a finer mesh of k-points than the relaxations. Smearing is Gaussian, of 0.15 eV on a metal and otherwise 0.03, and energies are extrapolated to none. At each density, rigid molecules with extended chains were packed from random starts, the learned potential PET-MAD-S with D3 relaxed and varied the best of those, and DFT relaxed the lowest few. The free molecule is the lowest of up to four conformers, with its chain extended.", "known_errors": "This kind of calculation missed our marks against measured monolayers, each of which was compared at its measured density, or else at the one with the lowest energy per molecule. For 33 layers the change of work function was off by 0.5 to 0.6 eV (69 to 87%, by the functional), mostly too negative, which is about as poor as guessing one value. Only 8 of those were measured from a clean face, and there rev-vdW-DF2 was off by 0.4 eV (56%). The tilts of 22 were off by 23° (109%), mostly too large. The thicknesses of 13 were off by 18%, and the densities of 18 by 19%, both mostly too small. The energies are unchecked. A second, harder search of 55 random layers found a packing over 0.1 eV lower for 3 of them, by up to 0.3 eV (16%). It moved their changes of work function, which depend strongly on the packing, by about 0.14 eV (12%) on average, and by up to 1.6 eV. Finer k-points moved 16 layers' energies by at most 0.02 eV (0.3% on average). The layer is a perfect crystal with at most three molecules in its cell, on a flat face. So small a cell can space the heads unevenly, which overstates a layer's crowding. A real layer has disordered chains, domains and pinholes, and may rebuild the face, as thiolates do on Cu, Ag and Au by binding adatoms. The search started from the stated form of the head, with acidic protons free to move, so another form may be lower. No barrier to forming the layer, or to its falling apart, was calculated. The energies leave out the entropy that a gas loses on binding, and any solvent, so they don't by themselves say which density forms. ", "face": {"name": "bare NiAl(110)", "made": "The slab was cut from the bulk crystal, with 4 atomic layers. The lowest 2 are held at the bulk's places. It keeps the lattice constants of r²SCAN+rVV10, and was relaxed again in each layer's own cell."}, "molecule": {"formula": "C₁₁H₂₂S", "smiles": "SCCCCCCCCCC=C", "R": "undec-10-enyl"}, "equation": "R–SH → RS* + ½ H₂", "notation": "* marks what is on the face, and a negative energy is downhill from the clean face and the gas. A tilt is from the face's normal, and the thickness runs from the clean face's highest atom to each molecule's highest, both other than H, and is averaged over the cell's molecules. The change of work function is that of the vacuum level over the face, against that under the slab.", "layers": [{"molecules_per_nm²": 4.33, "area_per_molecule_Å²": 23.1, "molecules_in_the_cell": 1, "k_points": "9×9", "energy_of_the_equation_per_molecule_eV": {"rev-vdW-DF2": -1.93, "r²SCAN+rVV10": -2.01, "optB88-vdW": -2.27, "BEEF-vdW": -1.35}, "energy_per_area_in_rev-vdW-DF2_eV_per_nm²": -8.4, "change_of_work_function_eV": {"rev-vdW-DF2": -0.96, "r²SCAN+rVV10": -1.07, "optB88-vdW": -0.94, "BEEF-vdW": -0.88}, "work_function_of_the_clean_slab_eV": {"rev-vdW-DF2": 4.95, "r²SCAN+rVV10": 4.9, "optB88-vdW": 4.92, "BEEF-vdW": 4.93}, "tilt_of_each_tail_degrees": [44], "thickness_Å": 11.7, "gauche_bonds_within_the_cell's_tails": 0, "each_molecule's_bonds_to_the_face_Å": ["S–Ni 2.27, S–Al 2.36"], "packings_relaxed_with_the_potential": 71, "DFT's_other_packings_above_it_eV_per_molecule": [0.03, 0.03]}, {"molecules_per_nm²": 3.46, "area_per_molecule_Å²": 28.9, "molecules_in_the_cell": 2, "k_points": "4×8", "energy_of_the_equation_per_molecule_eV": {"rev-vdW-DF2": -1.97, "r²SCAN+rVV10": -2.05, "optB88-vdW": -2.3, "BEEF-vdW": -1.44}, "energy_per_area_in_rev-vdW-DF2_eV_per_nm²": -6.8, "change_of_work_function_eV": {"rev-vdW-DF2": -0.76, "r²SCAN+rVV10": -0.84, "optB88-vdW": -0.73, "BEEF-vdW": -0.69}, "work_function_of_the_clean_slab_eV": {"rev-vdW-DF2": 4.92, "r²SCAN+rVV10": 4.87, "optB88-vdW": 4.9, "BEEF-vdW": 4.91}, "tilt_of_each_tail_degrees": [54, 55], "thickness_Å": 10.1, "gauche_bonds_within_the_cell's_tails": 0, "each_molecule's_bonds_to_the_face_Å": ["S–Ni 2.29, S–Al 2.36", "S–Ni 2.28, S–Al 2.37"], "packings_relaxed_with_the_potential": 80, "DFT's_other_packings_above_it_eV_per_molecule": [0.01, 0.04]}], "between_the_densities": {"molecules_per_nm²_with_the_lowest_energy_per_molecule": {"rev-vdW-DF2": 3.46, "r²SCAN+rVV10": 3.46, "optB88-vdW": 3.46, "BEEF-vdW": 3.46}, "one_density_is_within_0.05_eV_of_the_lowest_in_every_method": true, "energy_of_each_added_molecule_eV": {"from 3.46 to 4.33 per nm²": {"rev-vdW-DF2": -1.8, "r²SCAN+rVV10": -1.8, "optB88-vdW": -2.2, "BEEF-vdW": -1.0}}, "note": "An added molecule's energy is a small difference between two layers, which magnifies their errors several times."}, "structure_of_one_layer": {"molecules_per_nm²": 4.33, "cell_Å": [[-2.857, 4.041, 0.0], [-2.857, -4.041, 0.0], [0.0, 0.0, 42.0]], "atoms_Å": ["Ni -2.86 2.02 1.00 held", "Al -4.29 0.00 1.00 held", "Ni 0.00 0.00 3.02 held", "Al -1.43 -2.02 3.02 held", "Ni -2.89 -2.07 5.05", "Al -1.46 -0.06 5.04", "Ni -2.86 -0.02 7.12", "Al -1.43 1.92 7.25", "Ni -2.86 -2.02 1.00 held", "Al -1.43 0.00 1.00 held", "Ni -2.86 0.00 3.02 held", "Al -1.43 2.02 3.02 held", "Ni -2.82 1.98 5.09", "Al -4.26 -0.03 5.05", "Ni -0.04 -0.04 6.92", "Al -1.43 -2.05 7.06", "S -3.80 -0.71 9.07", "C -2.62 -1.55 10.23", "C -1.56 -0.61 10.78", "C -0.78 -1.28 11.92", "C 0.29 -0.40 12.54", "C 0.98 -1.06 13.74", "C 2.09 -0.22 14.36", "C 2.70 -0.87 15.60", "C 3.72 0.00 16.33", "C 4.24 -0.66 17.61", "C 5.02 0.25 18.50", "C 6.30 0.08 18.87", "H -3.27 -1.93 11.04", "H -2.17 -2.42 9.73", "H -0.88 -0.31 9.97", "H -2.05 0.31 11.16", "H -1.49 -1.61 12.70", "H -0.31 -2.21 11.53", "H 1.04 -0.12 11.77", "H -0.16 0.55 12.88", "H 1.39 -2.04 13.43", "H 0.22 -1.29 14.51", "H 2.87 -0.01 13.61", "H 1.68 0.77 14.65", "H 1.89 -1.13 16.30", "H 3.17 -1.83 15.32", "H 3.24 0.97 16.59", "H 4.56 0.25 15.67", "H 3.37 -1.04 18.18", "H 4.85 -1.55 17.36", "H 4.48 1.13 18.87", "H 6.86 -0.79 18.52", "H 6.81 0.78 19.53"]}, "run_times": ["rev-vdW-DF2 relaxation of a molecule in VASP, with the learned potential PET-MAD-S choosing the steps, 4 runs (34 atoms): 273 to 756 s each on 32 vCPUs (AMD EPYC).", "single points of a molecule in VASP, in rev-vdW-DF2, optB88-vdW, BEEF-vdW (34 atoms): 406 s on 32 vCPUs (AMD EPYC).", "single points of a molecule in VASP, in r²SCAN+rVV10 (34 atoms): 473 s on 32 vCPUs (Intel Xeon).", "rev-vdW-DF2 relaxation of a molecule in VASP, with the learned potential PET-MAD-S choosing the steps (2 atoms): 160 s on 8 vCPUs (AMD EPYC).", "single points of a molecule in VASP, in rev-vdW-DF2, optB88-vdW, BEEF-vdW (2 atoms): 206 s on 8 vCPUs (AMD EPYC).", "single points of a molecule in VASP, in r²SCAN+rVV10 (2 atoms): 183 s on 8 vCPUs (AMD EPYC).", "search over packings with the learned potential PET-MAD-S and D3 (49 atoms): 199 s on 16 vCPUs (AMD EPYC).", "rev-vdW-DF2 relaxation in VASP, with the learned potential PET-MAD-S choosing the steps, 9 runs (16 to 49 atoms): 409 to 2,599 s each on 16 vCPUs (AMD EPYC, Intel Xeon).", "single points in VASP, in rev-vdW-DF2, optB88-vdW, BEEF-vdW, 6 runs (16 to 49 atoms): 1,307 to 3,992 s each on 16 vCPUs (AMD EPYC, Intel Xeon).", "single points in VASP, in r²SCAN+rVV10, 4 runs (16 to 106 atoms): 2,711 to 9,027 s each on 32 vCPUs (AMD EPYC).", "single points in VASP, in rev-vdW-DF2, with spin (49 atoms): 741 s on 16 vCPUs (AMD EPYC).", "search over packings with the learned potential PET-MAD-S and D3 (106 atoms): 503 s on 32 vCPUs (AMD EPYC).", "rev-vdW-DF2 relaxation in VASP, with the learned potential PET-MAD-S choosing the steps, 3 runs (106 atoms): 1,610 to 2,345 s each on 32 vCPUs (AMD EPYC, Intel Xeon).", "single points in VASP, in rev-vdW-DF2, optB88-vdW, BEEF-vdW, 2 runs (106 atoms): 2,899 to 3,522 s each on 32 vCPUs (AMD EPYC).", "single points in VASP, in rev-vdW-DF2, with spin (106 atoms): 920 s on 32 vCPUs (Intel Xeon)."]}